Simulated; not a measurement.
{"film": "amorphous Ga–Zn oxide (Ga:Zn = 1:5)", "defect": "one F in place of an O", "series": "F atoms in place of O in amorphous Ga–Zn oxide (Ga:Zn = 1:5), from site to site", "method": "Plane-wave PAW DFT in our DFT code, at the one k-point (¼, ¼, ¼) and at the film's own fixed lattice. r²SCAN found the structures, with the middle of a smooth cutoff at 330 eV in the searches and then at 540 eV. HSE06, DD-PBE0 and HISS are single points at those structures, at 510 eV. DD-PBE0 has 1/ε∞ = 0.288 of exact exchange, by the film's calculated ε∞, and HISS is a double range-separated hybrid. An even number of electrons was relaxed without spin, and then tested for a lower magnetic state in r²SCAN, but not in the hybrids. \"HSE06, relaxed\" is no single point, but has each structure converged again in HSE06. At each charge DFT relaxed starting structures about the site. Where a first round of those gave a form of the wanted sort, with an even number of electrons, a learned potential proposed more. The lowest form of that sort was taken, which needn't be the lowest in the cell. Where hops were searched, it then settled, step by step, into any lower minimum that it reaches with its charge kept, either over less than 0.2 eV or, if that minimum is no hop away, by a way no higher than its lowest hop. The film wasn't annealed about it. At +1 it's the ion F⁻ at the chosen O's site, or within 2.5 Å of it. At −1, r²SCAN searched for a form that traps two further electrons on metals, of which one lies within 4.2 Å of that site or of the ion. Where there is none, or the level (+1/−1) lies over the conduction edge, it's a shallow donor as far as this search shows, and any such trap is at most metastable. Its starts had the ion at or beside its site, so that form and level are for an ion that has had no time to diffuse away. Parting into a neutral vacancy and a distant ion is often lower, and is estimated apart, where both were calculated. That adds the vacancy's formation energy to that of the added ion that is its cell's lowest in r²SCAN, with no interaction or barrier. Charge 0 wasn't searched, since all three traps of one electron that we tested gave it to the band in a larger cell. A hop moves the defect by over 1.5 Å, or changes which anions are bonded to each other. It keeps its charge all the way, and in r²SCAN has a barrier back of at least 0.15 eV. Ways on which the charge leaves for a band weren't aimed at, and don't count. A move of under 2.5 Å counts only if the ion both loses a metal and gains one. Changing places with an O was hardly searched. A hop may only cross the void that it's in, and leaving that can take several times as much, so the lowest doesn't show how mobile it is. Its hops were aimed at places between the film's atoms. Most leave its own site vacant, though an O may move in. Those by way of a second vacancy, which may be far lower, weren't searched. A hop's barrier is r²SCAN's highest saddle over the start, with no zero-point energy or correction for images. Where it has several, those within 0.1 eV of that one were tested too, and some lower ones, as where its prefactor is large. Its rate adds the waiting time over any of them that lengthens the wait by a quarter or more in some method. An untested one may still be the slowest. A rate is along that one way, and counts no time in any minimum but the start. A hop's end may fall further. A single hop may be undone, so these aren't the activation energies of diffusion. Climbing-image nudged elastic bands (NEBs) ran towards the likeliest neighbouring minima. A saddle was sought at each hump, and any that converged was relaxed down both sides, until saddles, or NEBs with no hump, joined the two ends, or a few rounds had run. The lowest hops found are given, with each sort of end in turn. Rates are from harmonic transition-state theory with quantum modes and no thermal expansion, times Skodje and Truhlar's tunnelling factor for a parabolic barrier. A prefactor is one saddle's rate divided by exp(−barrier/kT), so it includes the zero-point energy, which the barrier leaves out. Every method's rate has r²SCAN's prefactor, in which any other mode within 15 cm⁻¹ of zero counts as 15. The modes are the whole cell's, at the lower cutoff. Structures and charges are r²SCAN's. A way that was still unjoined after a few rounds of NEBs was dropped, unless those put it under every joined hop, in which case more were run. In, Ga and Zn count as bonded to O, F or N within 2.65, 2.35 and 2.5 Å, and to Cl within 0.35 more. Two anions are bonded within 2.1 Å, or 2.3 with Cl. A metal's count of O leaves out an added O₂. Its bond to O is broken or made if it passes that length by 0.15 Å on both sides.", "film's_making": "The film is modelled by 7 cubic, periodic and stoichiometric cells of 150 atoms, with no surface and no hydrogen of their own. A learned potential cooled each from a melt, at 30 K/ps from 1,900 to 700 K, at no pressure. Most compositions were cooled more slowly, but those like this one then tend to crystallise. 1 more of this film's cells was dropped for beginning to crystallise. r²SCAN relaxed the cells to zero pressure, though a cube keeps a shear stress of about 1 GPa, and aged them: it put a vacancy (neutral, and +2) or a proton at each O, or a hydride beside each metal atom, relaxed, undid that and relaxed again, and kept any form that was over 0.04 eV lower with no O–O or metal–metal bond. A wider search can still find lower ones. A sputtered or ALD film isn't made so, and its structure may differ.", "known_errors": "At 14 sites of seven such defects in two compositions, r²SCAN's search was repeated with about twice the starts and paths. Two, of F and Cl in an O's place, found lower starts and hadn't ended. Of the others' 14 lowest barriers, eight stayed within 0.05 eV, and six fell, by 3 to 23%, so a lower hop is often missed. Converged again in cells four times as large, in r²SCAN at the lower cutoff, 13 barriers moved by 0.06 eV (root mean square; 4% of their mean), and one of them by about 20%. Another, which moves 26 atoms, didn't converge there. At the same structures, 94 r²SCAN barriers, none of them O₂'s, differed in VASP by 0.05 eV (root mean square; 4% of their mean), and the oxide ion's by 9%. Against the RPA at the same structures, 131 barriers of F, Cl, N₂ and the oxide ion differed by 8% in r²SCAN, 4% in HSE06, 5% in DD-PBE0 and 14% in HISS (root mean squares, over their mean of 1.3 eV). These defects' prefactors weren't tested, and nor was the harmonic approximation.", "lab_check": "We know of no measured barrier or rate that is surely this defect's, so these values are unchecked.", "cell": {"atoms": "Ga12 Zn60 O78", "side_Å": 12.34, "film's_density_g/cm³": 5.27}, "site": "cell 5, site 116 (GaZn3), an O that was chosen at random, apart from its cell's others", "charges": [{"charge": "+1", "start": {"it_is": "a fluoride ion", "its_anions": [{"atom": "F", "its_metals_(and_how_many_O_each_has)": "Zn at 2.00 Å (3 O), Zn at 2.08 Å (3 O), Zn at 2.09 Å (4 O)", "Bader_charge_e": -0.79}]}, "search": "72 relaxations at neighbouring places, 32 NEBs and 33 saddles, some of which may be the same", "hops": [{"hop": "F moves to another place", "its_move_Å": 2.96, "its_metals": {"kept": "none", "lost": "Zn3", "gained": "Zn4"}, "from_its_site_at_the_start_and_the_end_Å": [0.4, 3.2], "an_O_ends_within_1_Å_of_where_it_was": false, "saddles_on_the_way": 3, "film's_change": {"furthest_move": "F by 2.96 Å", "move_over_0.5_Å": "1 F, 10 O and 6 Zn", "bonds_broken": "1 Ga–O and 6 Zn–O", "bonds_made": "9 Zn–O"}, "saddle": {"its_unstable_mode_moves_most": "O", "its_anions": [{"atom": "F", "its_metals_(and_how_many_O_each_has)": "Zn at 2.08 Å (3 O), Zn at 2.11 Å (4 O), Zn at 2.28 Å (4 O)", "Bader_charge_e": -0.8}], "moving_O's_metals": "Zn at 1.82 Å (3 O), Zn at 1.94 Å (4 O), Zn at 1.95 Å (4 O)", "atoms_within_3.5_Å_of_the_moving_O_xyz": "O 0.00 0.00 0.00; Zn 1.02 -0.64 1.37; Zn 0.26 1.17 -1.53; Zn -1.09 -1.15 -1.13; F 1.83 2.01 0.34; O -1.26 0.18 -2.52; O -1.10 2.48 -1.04; Zn -1.08 2.61 0.81; O -2.37 -1.91 0.10; O 0.29 -2.40 1.88; O 0.01 -2.77 -1.43; Ga -1.54 -2.50 1.65; O 2.60 -0.03 2.22; Ga 1.71 -2.88 -0.99", "imaginary_wavenumber_cm⁻¹": 72}, "end": {"it_is": "a fluoride ion", "its_anions": [{"atom": "F", "its_metals_(and_how_many_O_each_has)": "Zn at 2.07 Å (3 O), Zn at 2.19 Å (4 O), Zn at 2.29 Å (4 O), Zn at 2.49 Å (4 O)", "Bader_charge_e": -0.81}]}, "end_over_the_start_eV": {"r²SCAN": 1.69, "HSE06": 1.8, "DD-PBE0": 1.79, "HISS": 1.81, "HSE06, relaxed": 1.8}, "barrier_eV": {"r²SCAN": 1.84, "HSE06": 1.97, "DD-PBE0": 1.95, "HISS": 1.94, "HSE06, relaxed": 1.96}, "barrier's_range_across_methods": {"eV": 0.12, "percent_of_their_mean": 6}, "zero-point_change_eV": 0.04, "rates": {"100 °C": {"prefactor_THz": 0.59, "log10_of_the_rate_per_second": {"r²SCAN": -13.1, "HSE06": -14.8, "DD-PBE0": -14.6, "HISS": -14.4, "HSE06, relaxed": -14.8}, "range_in_decades": 1.6}, "250 °C": {"prefactor_THz": 0.78, "log10_of_the_rate_per_second": {"r²SCAN": -5.9, "HSE06": -7.0, "DD-PBE0": -6.9, "HISS": -6.8, "HSE06, relaxed": -7.0}, "range_in_decades": 1.2}, "400 °C": {"prefactor_THz": 0.89, "log10_of_the_rate_per_second": {"r²SCAN": -1.9, "HSE06": -2.8, "DD-PBE0": -2.7, "HISS": -2.6, "HSE06, relaxed": -2.8}, "range_in_decades": 0.9}}, "notes": ["Much of the cell rearranges on the way, so its barrier and prefactor may depend strongly on the cell's size."]}], "barriers_of_the_other_hops_that_were_found,_in_r²SCAN_at_the_lower_cutoff_eV": [1.96, 2.46, 2.84, 3.23, 3.46, 4.05], "notes": ["While its hops were searched, it settled 0.55 eV under the first search's lowest form, in r²SCAN, and they start from there."]}], "note_on_the_runs": "A run of rough relaxations has up to four, with the time of all and the steps of the longest.", "run_times": ["rough r²SCAN relaxations of a search, in our DFT code, 20 runs (150 atoms): 233 to 1,697 s each on 4 vCPUs (AMD EPYC, AMD EPYC 9755, Intel Xeon).", "rough r²SCAN bands, with their saddles and descents, in our DFT code, 32 runs (150 atoms): 136 to 3,573 s each on 4 vCPUs (AMD EPYC, AMD EPYC 9755, Intel Xeon).", "r²SCAN saddle search and single point, in our DFT code (150 atoms): 225 s on 8 vCPUs (AMD EPYC 9755).", "single points in HSE06, DD-PBE0, HISS, with the search for lower states, in our DFT code, 2 runs (150 atoms): 35 to 50 s each on one H100.", "HSE06 saddle search and single point, in our DFT code (150 atoms): 26 s on one H100.", "r²SCAN relaxation and single point, in our DFT code (150 atoms): 252 s on 8 vCPUs (AMD EPYC 9755).", "HSE06 relaxation and single point, in our DFT code (150 atoms): 20 s on one H100.", "the whole cell's rough r²SCAN force constants, by finite differences, in our DFT code, 2 runs (150 atoms): 157 to 169 s each on one H100."]}